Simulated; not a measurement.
{"series": "Adsorption of TiCl4 on AlN(0001)", "what_changes": "how the surface is ended", "about": "These values are gathered from the members' own records, and the series may have further members that aren't given here. A pair of members is compared in the methods that have both. The methods disagree on it if two put it in opposite orders, each by more than any stated margin, and it's otherwise too close to tell if one is within that margin. Signs are counted likewise. A percentage is null where the mean size is within the margin. Agreement between methods doesn't show that they're right.", "quantities": [{"quantity": "adsorption energy, in eV", "methods_and_checks": ["Plane-wave PAW DFT, with one adsorbate in a periodic slab's cell. A learned potential proposed the poses, r²SCAN+rVV10 relaxed the best, and the other functionals took its lowest structure, which they relaxed again on metals and left as it was elsewhere, so another form may be lower in them. Each value is for the lowest structure found in which the adsorbate stays whole, counted from the clean slab and the free adsorbate, and is negative for binding. A member that reacted in every start, or in effect in its lowest structure, is missing. Reactions weren't searched for and no barrier was calculated, so a member with no remark on a lower product may be only metastable too. Members can also differ in their cell, as each one's coverage shows, and unlike surfaces in their slab's thickness and in how fully they're ended."], "members": [{"member": "AlN(0001), with three F for every four top Al atoms", "note": "1.0 per nm²; Ti bonded to the surface's F at 2.01 Å, with 5 Al–F bonds of the slab opened; its class is unchecked against measurements", "r²SCAN+rVV10": -2.82, "rev-vdW-DF2": -2.27, "RPBE-D3": -2.3, "HSE06-D3": -3.01, "ωB97M-V": -2.68}, {"member": "AlN(0001), with NH₂ on three in four of the top Al atoms and NH₃ on the rest", "note": "1.0 per nm²; Ti bonded to the surface's N at 2.13 Å, hydrogen-bonded; its class is unchecked against measurements", "r²SCAN+rVV10": -0.65, "rev-vdW-DF2": -0.39, "RPBE-D3": -0.61, "HSE06-D3": -0.92, "ωB97M-V": -0.73}, {"member": "AlN(0001), with OH on three in four of the top Al atoms and H₂O on the rest", "note": "1.0 per nm²; Ti bonded to the surface's O at 2.24 Å, hydrogen-bonded, with 1 O–H bond of the slab opened; counted from a metastable form of the clean slab; its class is unchecked against measurements", "r²SCAN+rVV10": -0.5, "rev-vdW-DF2": -0.34, "RPBE-D3": -0.22, "HSE06-D3": -0.64, "ωB97M-V": -0.47}], "agreement": {"margin": 0.05, "all methods": {"on_each_member's_sign": {"agree": 3, "disagree": 0}, "on_each_pair's_order": {"agree": 2, "disagree": 0, "too_close_to_tell": 1}}, "rev-vdW-DF2 against r²SCAN+rVV10": {"on_each_member's_sign": {"agree": 3, "disagree": 0}, "on_each_pair's_order": {"agree": 2, "disagree": 0, "too_close_to_tell": 1}, "mean_difference": 0.323, "mean_absolute_difference_as_percent_of_the_mean_size": 24.4, "mean_absolute_difference_in_changes_between_members_as_percent_of_their_mean_size": 16.8}, "RPBE-D3 against r²SCAN+rVV10": {"on_each_member's_sign": {"agree": 3, "disagree": 0}, "on_each_pair's_order": {"agree": 3, "disagree": 0}, "mean_difference": 0.28, "mean_absolute_difference_as_percent_of_the_mean_size": 21.2, "mean_absolute_difference_in_changes_between_members_as_percent_of_their_mean_size": 20.7}, "HSE06-D3 against r²SCAN+rVV10": {"on_each_member's_sign": {"agree": 3, "disagree": 0}, "on_each_pair's_order": {"agree": 3, "disagree": 0}, "mean_difference": -0.2, "mean_absolute_difference_as_percent_of_the_mean_size": 15.1, "mean_absolute_difference_in_changes_between_members_as_percent_of_their_mean_size": 5.6}, "ωB97M-V against r²SCAN+rVV10": {"on_each_member's_sign": {"agree": 3, "disagree": 0}, "on_each_pair's_order": {"agree": 3, "disagree": 0}, "mean_difference": 0.03, "mean_absolute_difference_as_percent_of_the_mean_size": 6.3, "mean_absolute_difference_in_changes_between_members_as_percent_of_their_mean_size": 9.5}}}]}